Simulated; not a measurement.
{"film": "amorphous In–Zn oxide (In:Zn = 1:1)", "defect": "one added O", "series": "Added O atoms in amorphous In–Zn oxide (In:Zn = 1:1), from site to site", "method": "Plane-wave PAW DFT in our DFT code, at the one k-point (¼, ¼, ¼) and at the film's own fixed lattice. r²SCAN found the structures, with the middle of a smooth cutoff at 330 eV in the searches and then at 540 eV. HSE06, DD-PBE0 and HISS are single points at those structures, at 510 eV. DD-PBE0 has 1/ε∞ = 0.248 of exact exchange, by the film's calculated ε∞, and HISS is a double range-separated hybrid. An even number of electrons was relaxed without spin, and then tested for a lower magnetic state in r²SCAN, but in the hybrids only at a peroxide's saddles with a narrow gap. \"HSE06, relaxed\" is no single point, but has each structure converged again in HSE06. At each charge DFT relaxed starting structures about the site. Where a first round of those gave a form of the wanted sort, with an even number of electrons, a learned potential proposed more. The lowest form of that sort was taken, which needn't be the lowest in the cell. Where hops were searched, it then settled, step by step, into any lower minimum that it reaches with its charge kept, either over less than 0.2 eV or, if that minimum is no hop away, by a way no higher than its lowest hop. The film wasn't annealed about it. At −2 the added O is an oxide ion like the rest, and is taken to be the one that is left over when all O are matched to the perfect film's sites by the least movement. At 0 two O are bonded, as a peroxide. The first starts lay within about 3.5 Å of the chosen O, and were followed wherever they relaxed to. The charge −1, which has one hole within 4.2 Å of the added O, was searched from their forms. A single hole counts as trapped if two atoms have at least 0.45 of its spin in r²SCAN, by Hirshfeld's moments. r²SCAN tends to spread a hole, and to distort the film too little about it. It may find none where a hybrid would, and the hybrids' single points may bind one too weakly. That, or a missed form, would make the correlation energy U too low. So a hole was also relaxed in HSE06 directly, with the metals pushed back from one O near the defect, and the spin set there. It began from r²SCAN's lowest minimum, or from the form with no hole, and r²SCAN's starts may include its result. In \"HSE06, relaxed\", levels and comparisons between sites take the lower of the two forms, unless that hole went over 4.2 Å away. Where it's over 0.1 eV the lower, those comparisons leave out the other methods' values that involve this charge, as a film's means always do. They leave out those values in every method where HSE06's hole didn't stay at the defect, and r²SCAN's lies over 0.2 eV above one that spread or went elsewhere. A hop moves the defect by over 1.5 Å, or changes which anions are bonded to each other. It keeps its charge all the way, and in r²SCAN has a barrier back of at least 0.15 eV. Ways on which the charge leaves for a band weren't aimed at, and don't count. An oxide ion often moves by pushing on the next, so any O within 3 Å of it may make that move. But where the spare's own place moves no more than 1.5 Å, it's called a rearrangement, and isn't ranked among the ion's hops. A peroxide's paths were searched without spin, so a lower one on which its two holes part would be missed. A hop's barrier is r²SCAN's highest saddle over the start, with no zero-point energy or correction for images. Where it has several, those within 0.1 eV of that one were tested too, and some lower ones, as where its prefactor is large. So was every saddle at which a peroxide's bond is over 1.6 Å long, or shared with a third O, as the hybrids raise those. Its rate adds the waiting time over any of them that lengthens the wait by a quarter or more in some method. An untested one may still be the slowest. A rate is along that one way, and counts no time in any minimum but the start. A hop's end may fall further. A single hop may be undone, so these aren't the activation energies of diffusion. Climbing-image nudged elastic bands (NEBs) ran towards the likeliest neighbouring minima. A saddle was sought at each hump, and any that converged was relaxed down both sides, until saddles, or NEBs with no hump, joined the two ends, or a few rounds had run. The lowest hops found are given, with each sort of end in turn. Rates are from harmonic transition-state theory with quantum modes and no thermal expansion, times Skodje and Truhlar's tunnelling factor for a parabolic barrier. A prefactor is one saddle's rate divided by exp(−barrier/kT), so it includes the zero-point energy, which the barrier leaves out. Every method's rate has r²SCAN's prefactor, in which any other mode within 15 cm⁻¹ of zero counts as 15. The modes are the whole cell's, at the lower cutoff. Structures and charges are r²SCAN's. A way that was still unjoined after a few rounds of NEBs was dropped, unless those put it under every joined hop, in which case more were run. In, Ga and Zn count as bonded to O, F or N within 2.65, 2.35 and 2.5 Å, and to Cl within 0.35 more. Two anions are bonded within 2.1 Å, or 2.3 with Cl. A metal's count of O leaves out an added O₂. Its bond to O is broken or made if it passes that length by 0.15 Å on both sides.", "film's_making": "The film is modelled by 7 cubic, periodic and stoichiometric cells of 162 atoms, with no surface and no hydrogen of their own. A learned potential cooled each from a melt, at 10 K/ps from 1,900 to 700 K, at no pressure. 5 more of this film's cells were dropped for beginning to crystallise. r²SCAN relaxed the cells to zero pressure, though a cube keeps a shear stress of about 1 GPa, and aged them: it put a vacancy (neutral, and +2) or a proton at each O, or a hydride beside each metal atom, relaxed, undid that and relaxed again, and kept any form that was over 0.04 eV lower with no O–O or metal–metal bond. A wider search can still find lower ones. A sputtered or ALD film isn't made so, and its structure may differ.", "known_errors": "At 14 sites of seven such defects in two compositions, r²SCAN's search was repeated with about twice the starts and paths. Two, of F and Cl in an O's place, found lower starts and hadn't ended. Of the others' 14 lowest barriers, eight stayed within 0.05 eV, and six fell, by 3 to 23%, so a lower hop is often missed. Converged again in cells four times as large, in r²SCAN at the lower cutoff, 13 barriers moved by 0.06 eV (root mean square; 4% of their mean), and one of them by about 20%. Another, which moves 26 atoms, didn't converge there. At the same structures, 94 r²SCAN barriers, none of them O₂'s, differed in VASP by 0.05 eV (root mean square; 4% of their mean), and the oxide ion's by 9%. Against the RPA at the same structures, 131 barriers of F, Cl, N₂ and the oxide ion differed by 8% in r²SCAN, 4% in HSE06, 5% in DD-PBE0 and 14% in HISS (root mean squares, over their mean of 1.3 eV). But 31 of a peroxide were on average 5% under the RPA's in r²SCAN, and 28% over it in HSE06, 33% in DD-PBE0 and 55% in HISS. These defects' prefactors weren't tested, and nor was the harmonic approximation.", "lab_check": "We know of no measured barrier or rate that is surely this defect's, so these values are unchecked.", "cell": {"atoms": "In36 Zn36 O90", "side_Å": 12.82, "film's_density_g/cm³": 6.32}, "site": "cell 1, site 74, an O that was chosen at random, apart from its cell's others", "charges": [{"charge": "−2", "start": {"it_is": "an oxide ion", "its_anions": [{"atom": "O", "its_metals_(and_how_many_O_each_has)": "Zn at 1.99 Å (5 O), In at 2.14 Å (6 O), In at 2.33 Å (6 O), In at 2.40 Å (7 O)", "Bader_charge_e": -1.3}]}, "other_charges'_lowest_forms,_with_electrons_at_the_conduction_edge": {"0": {"away_Å": 7.1, "over_this_start,_with_that_move_but_no_barrier_eV": {"r²SCAN": 0.78, "HSE06": 0.99, "DD-PBE0": 1.58, "HISS": 1.69, "HSE06, relaxed": 1.05}}, "−1": {"away_Å": 0.3, "over_this_start,_with_that_move_but_no_barrier_eV": {"r²SCAN": 0.54, "HSE06": 1.13, "DD-PBE0": 1.43, "HISS": 1.7, "HSE06, relaxed": 1.08}}}, "search": "22 relaxations at neighbouring places, 16 NEBs and 18 saddles, some of which may be the same", "hops": [{"hop": "the spare oxide ion moves on", "the_spare's_place_moves,_whichever_O_takes_it,_by_Å": 4.0, "saddles_on_the_way": 3, "film's_change": {"furthest_move": "O by 1.85 Å", "move_over_0.5_Å": "4 O, 2 In and 3 Zn", "bonds_broken": "7 In–O and 5 Zn–O", "bonds_made": "5 In–O and 4 Zn–O"}, "saddle": {"its_unstable_mode_moves_most": "In", "moving_O's_metals": "Zn at 1.95 Å (4 O), Zn at 2.05 Å (5 O), In at 2.19 Å (6 O), In at 2.62 Å (6 O)", "atoms_within_3.5_Å_of_the_moving_O_xyz": "O 0.00 0.00 0.00; Zn -0.88 0.38 1.69; Zn -1.46 -0.88 -1.14; In 0.23 1.58 -1.49; Zn 2.10 1.01 1.04; In 1.75 -1.58 -1.14; O -1.84 1.00 -1.78; O -0.12 -2.32 -1.48; O 1.68 0.22 -2.33; O 0.78 1.24 2.48; O 2.94 -0.70 0.31; O 2.09 2.29 -0.52; O -2.56 1.43 1.29; O 0.73 -2.56 1.83; Zn -1.27 -2.75 1.32; O -1.55 -1.22 2.75; O -0.61 3.36 -0.63", "imaginary_wavenumber_cm⁻¹": 46}, "end": {"it_is": "an oxide ion", "its_anions": [{"atom": "O", "its_metals_(and_how_many_O_each_has)": "Zn at 2.10 Å (4 O), In at 2.11 Å (5 O), In at 2.16 Å (5 O), In at 2.22 Å (6 O)", "Bader_charge_e": -1.3}]}, "end_over_the_start_eV": {"r²SCAN": 0.34, "HSE06": 0.23, "DD-PBE0": 0.23, "HISS": 0.07, "HSE06, relaxed": 0.23}, "barrier_eV": {"r²SCAN": 0.65, "HSE06": 0.69, "DD-PBE0": 0.69, "HISS": 0.72, "HSE06, relaxed": 0.67}, "barrier's_range_across_methods": {"eV": 0.07, "percent_of_their_mean": 10}, "zero-point_change_eV": -0.01, "other_saddles_that_slow_it": [{"over_r²SCAN's_highest_eV": {"r²SCAN": -0.07, "HSE06": -0.2, "DD-PBE0": -0.19, "HISS": -0.35}, "imaginary_wavenumber_cm⁻¹": 65, "zero-point_change_eV": 0.05, "prefactor_THz": {"100 °C": 0.62, "250 °C": 0.82, "400 °C": 0.93}}], "rates": {"100 °C": {"prefactor_THz": 12.0, "log10_of_the_rate_per_second": {"r²SCAN": 3.8, "HSE06": 3.7, "DD-PBE0": 3.8, "HISS": 3.4, "HSE06, relaxed": 4.0}, "range_in_decades": 0.7}, "250 °C": {"prefactor_THz": 12.0, "log10_of_the_rate_per_second": {"r²SCAN": 6.2, "HSE06": 6.3, "DD-PBE0": 6.4, "HISS": 6.2, "HSE06, relaxed": 6.6}, "range_in_decades": 0.4}, "400 °C": {"prefactor_THz": 12.0, "log10_of_the_rate_per_second": {"r²SCAN": 7.6, "HSE06": 7.8, "DD-PBE0": 7.8, "HISS": 7.7, "HSE06, relaxed": 7.9}, "range_in_decades": 0.4}}, "notes": ["Its rates count the other saddle given too, while the barrier and the prefactor beside them are those of r²SCAN's highest alone. A height over it is from single points at both saddles, as the search left them, with spin tested only at a narrow gap. Relaxed HSE06 takes HSE06's."]}, {"hop": "the spare oxide ion moves on", "the_spare's_place_moves,_whichever_O_takes_it,_by_Å": 5.31, "saddles_on_the_way": 2, "film's_change": {"furthest_move": "O by 2.85 Å", "move_over_0.5_Å": "4 O, 2 In and 1 Zn", "bonds_broken": "8 In–O and 4 Zn–O", "bonds_made": "3 In–O and 5 Zn–O"}, "saddle": {"its_unstable_mode_moves_most": "O", "moving_O's_metals": "In at 2.07 Å (5 O), In at 2.12 Å (6 O)", "atoms_within_3.5_Å_of_the_moving_O_xyz": "O 0.00 0.00 0.00; In -0.10 2.03 -0.38; In -0.18 -1.08 1.82; O -0.30 -2.61 0.36; Zn -1.69 -1.86 -0.92; O -0.73 0.92 2.55; O -1.75 1.65 -1.56; In 1.19 -2.32 -1.26; O 1.95 -0.20 2.17; O -0.37 -1.61 -2.46; Zn 1.19 1.63 2.29; O 2.83 -1.04 -1.14; Zn -2.62 0.76 1.78; In -1.26 0.28 -2.99; Zn 3.14 -0.64 0.74; O 0.84 0.93 -3.07; O 1.46 2.87 0.82; Zn 2.62 0.49 -2.23", "imaginary_wavenumber_cm⁻¹": 87}, "end": {"it_is": "an oxide ion", "its_anions": [{"atom": "O", "its_metals_(and_how_many_O_each_has)": "Zn at 2.04 Å (4 O), Zn at 2.08 Å (5 O), In at 2.20 Å (5 O), In at 2.24 Å (6 O)", "Bader_charge_e": -1.28}]}, "end_over_the_start_eV": {"r²SCAN": 0.19, "HSE06": 0.06, "DD-PBE0": 0.07, "HISS": -0.18, "HSE06, relaxed": 0.07}, "barrier_eV": {"r²SCAN": 0.71, "HSE06": 0.7, "DD-PBE0": 0.7, "HISS": 0.57, "HSE06, relaxed": 0.7}, "barrier's_range_across_methods": {"eV": 0.14, "percent_of_their_mean": 21}, "zero-point_change_eV": 0.05, "rates": {"100 °C": {"prefactor_THz": 0.39, "log10_of_the_rate_per_second": {"r²SCAN": 2.0, "HSE06": 2.2, "DD-PBE0": 2.2, "HISS": 3.9, "HSE06, relaxed": 2.1}, "range_in_decades": 1.9}, "250 °C": {"prefactor_THz": 0.51, "log10_of_the_rate_per_second": {"r²SCAN": 4.9, "HSE06": 5.0, "DD-PBE0": 5.0, "HISS": 6.2, "HSE06, relaxed": 5.0}, "range_in_decades": 1.3}, "400 °C": {"prefactor_THz": 0.57, "log10_of_the_rate_per_second": {"r²SCAN": 6.4, "HSE06": 6.5, "DD-PBE0": 6.5, "HISS": 7.5, "HSE06, relaxed": 6.5}, "range_in_decades": 1.0}}}], "barriers_of_the_other_hops_that_were_found,_in_r²SCAN_at_the_lower_cutoff_eV": [0.98, 0.99, 1.04], "notes": ["In r²SCAN, another charge's lowest form lies under the top of every hop that was found, so it may sooner change its charge. Doing so in place may take more."]}, {"charge": "0", "start": {"it_is": "a peroxide ion", "bonds": ["O–O at 1.486 Å"], "its_anions": [{"atom": "O", "its_metals_(and_how_many_O_each_has)": "In at 2.16 Å (5 O), In at 2.16 Å (5 O)", "Bader_charge_e": -0.7}, {"atom": "O", "its_metals_(and_how_many_O_each_has)": "Zn at 2.01 Å (4 O), In at 2.23 Å (5 O)", "Bader_charge_e": -0.72}]}, "other_charges'_lowest_forms,_with_electrons_at_the_conduction_edge": {"−1": {"away_Å": 7.1, "over_this_start,_with_that_move_but_no_barrier_eV": {"r²SCAN": -0.24, "HSE06": 0.14, "DD-PBE0": -0.15, "HISS": 0.02, "HSE06, relaxed": 0.03}}, "−2": {"away_Å": 7.1, "over_this_start,_with_that_move_but_no_barrier_eV": {"r²SCAN": -0.78, "HSE06": -0.99, "DD-PBE0": -1.58, "HISS": -1.69, "HSE06, relaxed": -1.05}}}, "search": "36 relaxations at neighbouring places, 19 NEBs and 18 saddles, some of which may be the same", "hops": [{"hop": "the O–O bond passes to another pair of O", "saddles_on_the_way": 1, "film's_change": {"furthest_move": "O by 1.41 Å", "move_over_0.5_Å": "2 O and 1 Zn", "bonds_broken": "2 In–O and 2 Zn–O", "bonds_made": "1 In–O and 3 Zn–O"}, "saddle": {"its_unstable_mode_moves_most": "O", "bonds": ["O–O at 1.838 Å", "O–O at 2.061 Å"], "its_anions": [{"atom": "O", "its_metals_(and_how_many_O_each_has)": "Zn at 1.96 Å (4 O), Zn at 2.07 Å (5 O), In at 2.08 Å (5 O)", "Bader_charge_e": -0.97}, {"atom": "O", "its_metals_(and_how_many_O_each_has)": "Zn at 2.00 Å (5 O), In at 2.46 Å (6 O)", "Bader_charge_e": -0.66}, {"atom": "O", "its_metals_(and_how_many_O_each_has)": "In at 2.10 Å (5 O), In at 2.13 Å (5 O), In at 2.32 Å (6 O)", "Bader_charge_e": -1.08}], "moving_O's_metals": "Zn at 2.00 Å (5 O), In at 2.46 Å (6 O)", "atoms_within_3.5_Å_of_the_moving_O_xyz": "O 0.00 0.00 0.00; O -0.90 1.37 -0.82; Zn 0.81 1.81 0.25; O 1.00 -1.48 1.03; In -0.79 -2.32 -0.19; Zn 1.39 -1.13 -2.21; O -2.61 -1.12 -0.57; Zn -1.15 0.90 -2.71; O 2.61 1.31 1.00; In -0.01 -1.24 2.84; In -2.89 1.10 -0.28; In 3.01 -0.79 0.79; O -1.55 -2.23 1.79; O 0.10 -2.58 -2.02; O 3.01 -1.27 -1.17; O 1.67 1.74 -2.50", "imaginary_wavenumber_cm⁻¹": 300}, "end": {"it_is": "a peroxide ion", "bonds": ["O–O at 1.516 Å"], "its_anions": [{"atom": "O", "its_metals_(and_how_many_O_each_has)": "Zn at 1.97 Å (4 O), In at 2.09 Å (5 O), Zn at 2.37 Å (5 O)", "Bader_charge_e": -0.77}, {"atom": "O", "its_metals_(and_how_many_O_each_has)": "Zn at 1.91 Å (5 O)", "Bader_charge_e": -0.64}]}, "end_over_the_start_eV": {"r²SCAN": 1.04, "HSE06": 1.04, "DD-PBE0": 1.04, "HISS": 1.04, "HSE06, relaxed": 1.04}, "barrier_eV": {"r²SCAN": 1.3, "HSE06": 1.64, "DD-PBE0": 1.65, "HISS": 1.93, "HSE06, relaxed": 1.66}, "barrier's_range_across_methods": {"eV": 0.63, "percent_of_their_mean": 38}, "zero-point_change_eV": -0.03, "rates": {"100 °C": {"prefactor_THz": 12.0, "log10_of_the_rate_per_second": {"r²SCAN": -4.5, "HSE06": -9.1, "DD-PBE0": -9.3, "HISS": -13.0, "HSE06, relaxed": -9.4}, "range_in_decades": 8.5}, "250 °C": {"prefactor_THz": 9.9, "log10_of_the_rate_per_second": {"r²SCAN": 0.5, "HSE06": -2.8, "DD-PBE0": -2.9, "HISS": -5.6, "HSE06, relaxed": -3.0}, "range_in_decades": 6.1}, "400 °C": {"prefactor_THz": 9.2, "log10_of_the_rate_per_second": {"r²SCAN": 3.2, "HSE06": 0.7, "DD-PBE0": 0.6, "HISS": -1.5, "HSE06, relaxed": 0.5}, "range_in_decades": 4.7}}}], "barriers_of_the_other_hops_that_were_found,_in_r²SCAN_at_the_lower_cutoff_eV": [1.32, 1.36, 1.44, 1.56, 1.64], "notes": ["In r²SCAN, HSE06, DD-PBE0, HISS and relaxed HSE06, another charge's lowest form lies under the top of every hop that was found, so it may sooner change its charge in a film that has free electrons. Doing so in place may take more."]}], "note_on_the_runs": "A run of rough relaxations has up to four, with the time of all and the steps of the longest.", "run_times": ["rough r²SCAN relaxations of a search, in our DFT code, 15 runs (163 atoms): 191 to 1,326 s each on 4 vCPUs (AMD EPYC, Intel Xeon).", "rough r²SCAN bands, with their saddles and descents, in our DFT code, 35 runs (163 atoms): 258 to 7,235 s each on 4 vCPUs (AMD EPYC, Intel Xeon).", "r²SCAN saddle search and single point, in our DFT code, 3 runs (163 atoms): 163 to 366 s each on 8 vCPUs (AMD EPYC).", "single points in HSE06, DD-PBE0, HISS, with the search for lower states, in our DFT code (163 atoms): 37 s on one H100.", "HSE06 saddle search and single point, in our DFT code, 3 runs (163 atoms): 737 to 956 s each on 16 vCPUs (AMD EPYC).", "r²SCAN relaxation and single point, in our DFT code, 3 runs (163 atoms): 163 to 610 s each on 8 vCPUs (AMD EPYC, Intel Xeon).", "single points in HSE06, DD-PBE0, HISS, with the search for lower states, in our DFT code, 5 runs (163 atoms): 628 to 2,804 s each on 16 vCPUs (AMD EPYC, Intel Xeon).", "HSE06 relaxation and single point, in our DFT code, 3 runs (163 atoms): 388 to 708 s each on 16 vCPUs (AMD EPYC, Intel Xeon).", "the whole cell's rough r²SCAN force constants, by finite differences, in our DFT code, 5 runs (163 atoms): 12,358 to 23,986 s each on 4 vCPUs (AMD EPYC, Intel Xeon).", "the whole cell's rough r²SCAN force constants, by finite differences, in our DFT code (163 atoms): 204 s on one H100.", "single points in r²SCAN, HSE06, DD-PBE0, HISS, with the search for lower states, in our DFT code, 2 runs (163 atoms): 48 to 50 s each on one H100."]}